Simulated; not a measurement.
{"formula": "AgGa5Te8", "space_group": "C2", "property": "band gap", "method": {"name": "HSE06, without phonons or spin–orbit coupling, but for the values that name the coupling", "program": "dft", "known_error": "In our tests on 80 compounds of Cu or Ag, HSE06 missed the measured gap by 0.35 eV on average, and was usually too narrow."}, "notes": ["The change that spin–orbit coupling makes to the gap is from HSE06 made self-consistent with it.", "The remaining notes are on the crystal's structure and ground state.", "The ground state's two gaps alone don't show whether spin–orbit coupling has inverted the bands."], "values": {"band_gap_eV": 0.73, "gap_type": "direct", "valence_top_at": "Γ", "conduction_bottom_at": "Γ", "least_direct_gap_eV": 0.73, "band_gap_with_spin_orbit_eV": 0.52, "least_direct_gap_with_spin_orbit_eV": 0.52}, "structure": {"cell": {"a": 8.497, "b": 11.877, "c": 8.516, "beta": 90.36}, "sites": [["Ag", "2a", 0, 0, 0], ["Ga", "2a", 0, 0.4835, 0], ["Ga", "2b", 0, 0.01, 0.5], ["Ga", "2b", 0, 0.4949, 0.5], ["Ga", "4c", 0.2358, 0.2465, 0.2515], ["Te", "4c", 0.0073, 0.6277, 0.2477], ["Te", "4c", 0.0265, 0.1368, 0.7435], ["Te", "4c", 0.2435, 0.8669, 0.4822], ["Te", "4c", 0.2477, 0.3569, 0.9876]], "relaxed_in": "r²SCAN+rVV10", "starting_structure": "a guess, made by putting other elements into another crystal's structure, and relaxing or resizing it with learned potentials"}, "ground_state": {"method": "r²SCAN+rVV10", "program": "dft", "energy_above_hull_meV_per_atom": 0, "band_gap_eV": 0.34, "band_gap_with_spin_orbit_eV": 0.18, "magnetic_order": "none"}, "notes_on_the_results": {"notes": ["The remaining notes are on the crystal's structure and ground state.", "An estimate puts this formula's other structure higher. It rests on a stored DFT result in the DFT code's r²SCAN, shifted by a fit to the scale of the DFT code's r²SCAN+rVV10. Only the shift depends on a structure that a learned potential relaxed."]}, "run_times": {"this_property": ["HSE06 single point with band energies (14 atoms, 45 k-points, bands at 3 k-points): 73 s on 32 vCPUs (AMD EPYC).", "HSE06 single point with band energies, 2 runs (14 atoms): 37 s (8 k-points, bands at 1 k-point) and 80 s (3×3×3 k-mesh, bands at 3 k-points) on 16 vCPUs (AMD EPYC).", "HSE06 single point (14 atoms, 45 k-points): 3.0 min on 32 vCPUs (AMD EPYC).", "HSE06 single point, 2 runs (14 atoms): 55 s (8 k-points) and 86 s (3×3×3 k-mesh) on 16 vCPUs (AMD EPYC).", "HSE06+SOC single point (14 atoms, 3×3×3 k-mesh): 2.8 min on 32 vCPUs (AMD EPYC).", "HSE06+SOC single point with band energies (14 atoms, 3×3×3 k-mesh, bands at 5 k-points): 12 min on 16 vCPUs (AMD EPYC).", "Together these used 8.0 vCPU-hours."]}}